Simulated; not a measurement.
{"formula": "Sc3Mn2Ga9", "space_group": "Immm", "property": "orbital make-up of the electronic states", "method": {"name": "r²SCAN, with Löwdin's projections of the states", "program": "our DFT code", "known_error": "In our tests on 61 crystals, our DFT code and VASP agreed within 0.05 eV on a centre and 1 point on a share nine times in ten, but another choice of orbitals often changes a share by 10 to 60% of itself, and typically moves a centre by 0.1 eV, or by 0.3 for an early metal's d and 0.7 for a metal's p."}, "notes": ["Our DFT code projects the states on free atoms' orbitals, made orthogonal by Löwdin's method, and our own script averages over energy, so counts and shares are approximate.", "A shell's centre is the mean energy of the middle 80% of its filled states, over all its element's atoms, and its marks are the means around their 10% and 90% points. Its count includes its share of the bonds, so a formally empty shell has one too.", "Energies are from the Fermi level, and states are counted down to −12 eV, or −17 for Sc 3d, Ga 4s and Ga 4p. A shell may have gaps between its marks, so its centre is a mean and needn't be a level. Weight in a distant band can pull a mark far out, and the centre too.", "Densities of states are of both spins, and are converged to about 5%, except beside narrow peaks and in dips. Those at the Fermi level are averaged over about 0.1 eV, so beside a steep edge they take in its tail.", "The rest of the states lies in shells that aren't named, such as most elements' outer s, or in no orbital, as between the atoms. Most metals' empty p shells aren't projected on, so their neighbours' counts and shares take in part of that weight.", "The d shell of Sc is wide enough to take in part of the neighbours' states, so its weight in the filled states and at the Fermi level can be too high.", "The remaining notes are on the crystal's structure and ground state.", "r²SCAN can give a metal moments that are too large, or that the real one lacks, and can choose the wrong order."], "structure": {"cell": {"a": 4.086, "b": 9.27, "c": 12.279}, "sites": [["Sc", "2a", 0, 0, 0], ["Sc", "4i", 0, 0, 0.2965], ["Mn", "4h", 0, 0.1713, 0.5], ["Ga", "2d", 0.5, 0, 0.5], ["Ga", "8l", 0, 0.2876, 0.1382], ["Ga", "8l", 0, 0.3666, 0.3489]], "relaxed_in": "r²SCAN", "starting_structure": "a guess, made by putting other elements into a known structure and scaling its cell"}, "values": {"filled_shells": {"Sc 3d": {"electrons_per_atom": 1.9, "centre_eV": -2.03, "lower_mark_eV": -6.3, "upper_mark_eV": -0.4}, "Mn 3d": {"electrons_per_atom": 5.7, "centre_eV": -2.68, "lower_mark_eV": -4.3, "upper_mark_eV": -0.8}, "Ga 4s": {"electrons_per_atom": 1.0, "centre_eV": -7.38, "lower_mark_eV": -10.5, "upper_mark_eV": -2.8}, "Ga 4p": {"electrons_per_atom": 2.4, "centre_eV": -3.88, "lower_mark_eV": -8.6, "upper_mark_eV": -1.1}}, "states_at_the_fermi_level_per_eV_per_atom": 0.32, "mean_states_per_eV_per_atom_in_ranges_from_the_fermi_level": {"−1.5 to 0 eV": 0.42, "−0.3 to 0 eV": 0.28, "0 to 0.3 eV": 0.33, "0 to 1.5 eV": 0.56}, "shares_at_the_fermi_level_percent": {"Sc 3d": 36, "Ga 4p": 28, "Mn 3d": 27, "Ga 4s": 4, "the rest": 5}, "states_at_the_fermi_level_per_eV_per_atom_of_its_element": {"Sc 3d": 0.55, "Mn 3d": 0.61, "Ga 4s": 0.019, "Ga 4p": 0.14}}, "ground_state": {"method": "r²SCAN", "program": "our DFT code", "energy_above_hull_meV_per_atom": 13, "magnetic_order": "antiferromagnetic"}, "notes_on_the_results": {"notes": ["Within 1.5 eV of the Fermi level the density of states, per eV and atom and averaged over about 0.1 eV, is highest (0.74) at +1.40 eV. Within 1.5 eV of the Fermi level it is lowest (0.25) at −0.20 eV."]}, "run_times": {"this_property": ["Our DFT code, r²SCAN single point with density of states (28 atoms, 108 k-points, 672-point k-mesh for the density of states, spin-polarised): 6.7 min on 16 vCPUs (Intel Xeon)."]}}